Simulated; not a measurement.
{"title": "Ordered monolayers of R–C≡CH (R = butyl) on Ge(111), with one H on each top Ge atom", "method": "Plane-wave PAW DFT in VASP 6.6.1, at 0 K with no vibrations. rev-vdW-DF2 relaxed the structures, and r²SCAN+rVV10, optB88-vdW and BEEF-vdW are single points on those. The three vdW-DFs use VASP's recommended PAW datasets at 500 eV, and r²SCAN+rVV10 harder ones at 600 eV. The single points have real-space projectors, a dipole correction and on a metal a finer mesh of k-points than the relaxations. Smearing is Gaussian, of 0.15 eV on a metal and otherwise 0.03, and energies are extrapolated to none. At each density, rigid molecules with extended chains were packed from random starts, the learned potential PET-MAD-S with D3 relaxed and varied the best of those, and DFT relaxed the lowest few. The free molecule is the lowest of up to four conformers, with its chain extended.", "known_errors": "This kind of calculation missed our marks against measured monolayers, each of which was compared at its measured density, or else at the one with the lowest energy per molecule. For 33 layers the change of work function was off by 0.5 to 0.6 eV (69 to 87%, by the functional), mostly too negative, which is about as poor as guessing one value. Only 8 of those were measured from a clean face, and there rev-vdW-DF2 was off by 0.4 eV (56%). The tilts of 22 were off by 23° (109%), mostly too large. The thicknesses of 13 were off by 18%, and the densities of 18 by 19%, both mostly too small. The energies are unchecked. A second, harder search of 55 random layers found a packing over 0.1 eV lower for 3 of them, by up to 0.3 eV (16%). It moved their changes of work function, which depend strongly on the packing, by about 0.14 eV (12%) on average, and by up to 1.6 eV. Finer k-points moved 16 layers' energies by at most 0.02 eV (0.3% on average). The layer is a perfect crystal with at most three molecules in its cell, on a flat face. So small a cell can space the heads unevenly, which overstates a layer's crowding. A real layer has disordered chains, domains and pinholes, and may rebuild the face, as thiolates do on Cu, Ag and Au by binding adatoms. The search started from the stated form of the head, with acidic protons free to move, so another form may be lower. No barrier to forming the layer, or to its falling apart, was calculated. The energies leave out the entropy that a gas loses on binding, and any solvent, so they don't by themselves say which density forms. ", "face": {"name": "Ge(111), with one H on each top Ge atom", "made": "The slab was cut from the bulk crystal, with 3 bilayers and an H-capped back. The lowest bilayer and its H are held. It keeps the lattice constants of r²SCAN+rVV10, and was relaxed again in each layer's own cell."}, "molecule": {"formula": "C₆H₁₀", "smiles": "C#CCCCC", "R": "butyl"}, "equation": "Ge–H* + R–C≡CH → Ge–CH=CHR*", "notation": "* marks what is on the face, and a negative energy is downhill from the clean face and the gas. A tilt is from the face's normal, and the thickness runs from the clean face's highest atom to each molecule's highest, both other than H, and is averaged over the cell's molecules. The change of work function is that of the vacuum level over the face, against that under the slab. It leaves out band bending.", "layers": [{"molecules_per_nm²": 4.81, "area_per_molecule_Å²": 20.8, "molecules_in_the_cell": 2, "k_points": "2×4", "energy_of_the_equation_per_molecule_eV": {"rev-vdW-DF2": -2.21, "r²SCAN+rVV10": -2.33, "optB88-vdW": -2.37, "BEEF-vdW": -1.98}, "energy_per_area_in_rev-vdW-DF2_eV_per_nm²": -10.6, "change_of_work_function_eV": {"rev-vdW-DF2": -1.07, "r²SCAN+rVV10": -1.09, "optB88-vdW": -1.08, "BEEF-vdW": -1.07}, "tilt_of_each_tail_degrees": [42, 40], "thickness_Å": 7.0, "gauche_bonds_within_the_cell's_tails": 0, "each_molecule's_bonds_to_the_face_Å": ["C–Ge 1.96", "C–Ge 1.96"], "packings_relaxed_with_the_potential": 80, "DFT's_other_packings_above_it_eV_per_molecule": [0.04, 0.18]}, {"molecules_per_nm²": 3.61, "area_per_molecule_Å²": 27.7, "molecules_in_the_cell": 1, "k_points": "3×4", "energy_of_the_equation_per_molecule_eV": {"rev-vdW-DF2": -2.15, "r²SCAN+rVV10": -2.26, "optB88-vdW": -2.29, "BEEF-vdW": -1.94}, "energy_per_area_in_rev-vdW-DF2_eV_per_nm²": -7.8, "change_of_work_function_eV": {"rev-vdW-DF2": -0.85, "r²SCAN+rVV10": -0.86, "optB88-vdW": -0.85, "BEEF-vdW": -0.86}, "tilt_of_each_tail_degrees": [62], "thickness_Å": 5.8, "gauche_bonds_within_the_cell's_tails": 0, "each_molecule's_bonds_to_the_face_Å": ["C–Ge 1.96"], "packings_relaxed_with_the_potential": 61, "DFT's_other_packings_above_it_eV_per_molecule": [0.11, 0.17]}], "between_the_densities": {"molecules_per_nm²_with_the_lowest_energy_per_molecule": {"rev-vdW-DF2": 4.81, "r²SCAN+rVV10": 4.81, "optB88-vdW": 4.81, "BEEF-vdW": 4.81}, "one_density_is_within_0.05_eV_of_the_lowest_in_every_method": true, "energy_of_each_added_molecule_eV": {"from 3.61 to 4.81 per nm²": {"rev-vdW-DF2": -2.4, "r²SCAN+rVV10": -2.5, "optB88-vdW": -2.6, "BEEF-vdW": -2.1}}, "note": "An added molecule's energy is a small difference between two layers, which magnifies their errors several times."}, "structure_of_one_layer": {"molecules_per_nm²": 3.61, "cell_Å": [[-0.0, 6.928, 0.0], [-4.0, 0.0, 0.0], [0.0, 0.0, 36.0]], "atoms_Å": ["Ge 0.00 0.00 2.54 held", "H 0.00 0.00 1.00 held", "Ge 0.00 2.31 3.36 held", "Ge -4.01 2.31 5.82", "Ge -2.01 1.15 6.65", "Ge -2.03 1.14 9.11", "Ge -4.03 6.91 9.91", "H -4.03 6.98 11.47", "Ge -2.00 3.46 2.54 held", "H -2.00 3.46 1.00 held", "Ge -2.00 5.77 3.36 held", "Ge -1.99 5.77 5.82", "Ge -3.99 4.61 6.67", "Ge -4.03 4.58 9.14", "Ge -2.03 3.42 9.96", "C -1.83 3.48 11.91", "C -2.49 4.34 12.69", "C -2.17 4.67 14.12", "C -1.78 6.15 14.24", "C -1.38 6.58 15.65", "C -1.00 8.06 15.71", "H -1.01 2.88 12.34", "H -3.30 4.95 12.26", "H -3.04 4.47 14.77", "H -1.34 4.03 14.48", "H -0.95 6.36 13.55", "H -2.62 6.78 13.89", "H -2.21 6.38 16.36", "H -0.53 5.96 15.99", "H -1.86 8.70 15.46", "H -0.64 8.36 16.71", "H -0.20 8.29 14.99"]}, "run_times": ["rev-vdW-DF2 relaxation of a molecule in VASP, with the learned potential PET-MAD-S choosing the steps (16 atoms): 193 s on 32 vCPUs (AMD EPYC).", "single points of a molecule in VASP, in rev-vdW-DF2, optB88-vdW, BEEF-vdW (16 atoms): 269 s on 32 vCPUs (AMD EPYC).", "single points of a molecule in VASP, in r²SCAN+rVV10 (16 atoms): 218 s on 32 vCPUs (AMD EPYC).", "search over packings with the learned potential PET-MAD-S and D3 (56 atoms): 386 s on 32 vCPUs (AMD EPYC).", "rev-vdW-DF2 relaxation in VASP, with the learned potential PET-MAD-S choosing the steps, 3 runs (56 atoms): 274 to 796 s each on 32 vCPUs (AMD EPYC).", "rev-vdW-DF2 relaxation in VASP, with the learned potential PET-MAD-S choosing the steps, 8 runs (16 to 32 atoms): 298 to 559 s each on 16 vCPUs (AMD EPYC, Intel Xeon).", "single points in VASP, in rev-vdW-DF2, optB88-vdW, BEEF-vdW (56 atoms): 1,255 s on 32 vCPUs (AMD EPYC).", "single points in VASP, in r²SCAN+rVV10, 4 runs (16 to 56 atoms): 243 to 676 s each on 32 vCPUs (AMD EPYC, Intel Xeon).", "single points in VASP, in rev-vdW-DF2, with spin (56 atoms): 486 s on 32 vCPUs (AMD EPYC).", "single points in VASP, in rev-vdW-DF2, optB88-vdW, BEEF-vdW, 3 runs (16 to 32 atoms): 713 to 978 s each on 16 vCPUs (AMD EPYC, Intel Xeon).", "search over packings with the learned potential PET-MAD-S and D3 (32 atoms): 164 s on 16 vCPUs (Intel Xeon).", "single points in VASP, in rev-vdW-DF2, with spin (32 atoms): 323 s on 16 vCPUs (Intel Xeon)."]}